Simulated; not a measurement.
{"formula": "TiSiTe6", "space_group": "C2/m", "property": "Bader charges", "method": {"name": "r²SCAN+rVV10, with Bader's analysis of the density", "program": "our DFT code", "known_error": "In our tests on over 100 crystals, our DFT code's and VASP's mean charges of an element differed by 0.01 e in the median, and by about 0.3 e at most, in perchlorates, where our DFT code's match a calculation with all the electrons."}, "notes": ["Sites are numbered by element in the order of the structure's list, and are given only where an element's atoms differ by 0.05 e or more.", "A Bader charge is not an oxidation state: in a salt it's usually smaller, and in an alloy it also counts how the atoms share the space.", "Our own script averages the atoms' charges, and gives any maximum of the density on a bond between two like atoms of a non-metal or metalloid to those atoms.", "The values leave out spin–orbit coupling."], "caution": "The crystal's structure or ground state is in some doubt; see the notes after the results.", "structure": {"cell": {"a": 14.241, "b": 3.902, "c": 17.436, "beta": 104.53}, "sites": [["Ti", "4i", 0.2327, 0, 0.2626], ["Si", "4i", 0.222, 0, 0.4077], ["Te", "4i", 0.0863, 0, 0.1183], ["Te", "4i", 0.1317, 0, 0.6505], ["Te", "4i", 0.1859, 0, 0.8187], ["Te", "4i", 0.3461, 0, 0.98], ["Te", "4i", 0.3696, 0, 0.5359], ["Te", "4i", 0.4182, 0, 0.7425]], "relaxed_in": "r²SCAN+rVV10", "starting_structure": "a guess, made by putting other elements into another crystal's structure, and relaxing or resizing it with learned potentials"}, "values": {"mean_charges_e": {"Ti": 1.44, "Si": 0.37, "Te": -0.3}, "charges_of_unlike_sites_e": {"Te1": 0.04, "Te2": -0.46, "Te3": -0.3, "Te4": -0.15, "Te5": -0.42, "Te6": -0.51}, "mean_basin_volumes_Å3": {"Ti": 10.7, "Si": 17.0, "Te": 34.5}}, "ground_state": {"method": "r²SCAN+rVV10", "program": "our DFT code", "energy_above_hull_meV_per_atom": 28, "magnetic_order": "none"}, "notes_on_the_results": {"notes": ["The remaining notes are on the crystal's structure and ground state.", "In r²SCAN+rVV10, a gap as narrow as this crystal's is often half the real one, or less."]}, "run_times": {"this_property": ["Our DFT code, r²SCAN+rVV10 single point with Bader charges (16 atoms, 90 k-points): 25 s on 16 vCPUs (AMD EPYC)."]}}